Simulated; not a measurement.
{"formula": "LuY3O6", "space_group": "C2", "property": "band gap", "method": {"name": "HSE06, without phonons or spin–orbit coupling, but for the values that name the coupling", "program": "dft"}, "notes": ["HSE06's band edges were sought on its k-mesh, at points where the ground state's bands lie at or near their edges, and where its own levels pointed to a narrower gap. So a place that symmetry doesn't fix is usually taken from those bands, and is only rough.", "The change that spin–orbit coupling makes to the gap is from HSE06 made self-consistent with it.", "Coordinates of k are in the reciprocal axes of the conventional cell."], "structure": {"cell": {"a": 14.913, "b": 10.548, "c": 10.543, "beta": 134.99}, "sites": [["Lu", "2a", 0, 0, 0], ["Lu", "2a", 0, 0.498, 0], ["Lu", "4c", 0.249, 0.2819, 0.2166], ["Y", "2b", 0, 0.0636, 0.5], ["Y", "2b", 0, 0.5656, 0.5], ["Y", "4c", 0.0009, 0.2808, 0.2478], ["Y", "4c", 0.0005, 0.7827, 0.7504], ["Y", "4c", 0.2174, 0.5319, 0.4671], ["Y", "4c", 0.2187, 0.0319, 0.969], ["Y", "4c", 0.249, 0.7819, 0.2809], ["O", "4c", 0.0959, 0.6501, 0.2038], ["O", "4c", 0.0981, 0.4119, 0.4879], ["O", "4c", 0.0995, 0.1517, 0.995], ["O", "4c", 0.1017, 0.9104, 0.7087], ["O", "4c", 0.128, 0.9249, 0.2778], ["O", "4c", 0.1285, 0.423, 0.9793], ["O", "4c", 0.1301, 0.1409, 0.4787], ["O", "4c", 0.1305, 0.6427, 0.7814], ["O", "4c", 0.1395, 0.8818, 0.0202], ["O", "4c", 0.1409, 0.1842, 0.7626], ["O", "4c", 0.1417, 0.3798, 0.2587], ["O", "4c", 0.1432, 0.6863, 0.5239]], "relaxed_in": "r²SCAN", "starting_structure": "a guess, made by putting other elements into another crystal's structure, and relaxing or resizing it with learned potentials"}, "values": {"band_gap_eV": 5.59, "gap_type": "indirect, but nearly direct", "valence_top_at": "near k = (0, 0.38, 0)", "conduction_bottom_at": "Γ", "least_direct_gap_eV": 5.62, "least_direct_gap_at": "Γ", "band_gap_with_spin_orbit_eV": 5.57, "least_direct_gap_with_spin_orbit_eV": 5.6}, "ground_state": {"method": "r²SCAN", "program": "dft", "energy_above_hull_meV_per_atom": 2, "band_gap_eV": 4.5, "magnetic_order": "none"}, "notes_on_the_results": {"notes": ["At their nearest, the two edges' k-points lie 0.23 Å⁻¹ apart."], "on_the_method": {"known_error": "In our tests on crystals other than halides to which it gave 4 to 6 eV, HSE06 missed 14 measured band gaps by 0.4 eV on average, nearly always too narrow, and 28 edges of absorption by as much, either way."}}, "run_times": {"this_property": ["HSE06 single point with band energies (40 atoms, 2×2×2 k-mesh, bands at 2 k-points): 92 s on 16 vCPUs (AMD EPYC).", "r²SCAN+SOC single point with band energies (40 atoms, 16 k-points, with a search for the band edges over many further k-points): 4.2 min on 16 vCPUs (Intel Xeon).", "HSE06+SOC single point with band energies (40 atoms, 2×2×2 k-mesh, bands at 2 k-points): 20 min on 8 vCPUs (AMD EPYC).", "Together these used 4.1 vCPU-hours."]}}